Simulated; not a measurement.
{"material": "P6₃mc GaN(11-20) on Pca2₁ HfO₂(210)", "family": "junctions of semiconductors and insulators", "design": {"substrate": "HfO2 Pca2_1", "film": "GaN", "fit": 1}, "method": "One abrupt interface between two stoichiometric slabs in vacuum, at 0 K, with the film strained to the substrate. Indices are on the axes of each space group's standard setting. Each crystal was relaxed beforehand in r²SCAN+rVV10 in VASP. The learned potential PET-MAD ranked its faces and endings, and with D3 chose the arrangement, and but for magnetic metals and some other magnets set the film's thinning and inner displacements and each slab's far face, which DFT holds as they are. r²SCAN+rVV10 in our DFT code (PAW, 480 eV, dipole correction) relaxed up to 6 Å on each side of the interface, and the same atoms of each slab alone, for up to three pairs of endings. The values are those of the pair with the highest work of separation less the cost of its two cuts, which is the potential's less what the bare slabs gain in DFT. Band edges are those of the unstrained bulk crystals in HSE06, plus any spin–orbit shift from r²SCAN in VASP, lined up by the atoms' potentials in each slab's middle, and followed to the interface along any field there.", "check_against_measurements": {"summary": "The valence offsets were compared with published measurements on 103 pairs, whatever face was measured, and the conduction offsets on 40, many of them derived from measured gaps. They were 0.91 and 0.93 eV off (root mean square). Half of the valence offsets were within 0.38 eV, but 19 missed by over 1 eV, and the worst by 3.9 eV. Sorted afterwards, those with a face that is said to be made neutral by a partly filled plane, or with a warning of a field, did no better than predicting no change, and those with a gap of over 6 eV were about 1.2 eV off. The work and the dipole are unchecked. About a fifth of the library was added after this comparison: most of its magnets, ordered alloys and semimetals, every crystal of over 24 atoms, and those with Pr, Nd or a noble gas.", "properties": {"valence offset": {"bar": "missed, with a mean error in a change of 0.92 eV, against a bar of 0.35 and 1.76 for predicting no change", "least_change_taken_as_resolved": "0.95 eV"}, "conduction offset": {"bar": "missed, with a mean error in a change of 0.70 eV, against a bar of 0.35 and 1.42 for predicting no change", "least_change_taken_as_resolved": "0.95 eV"}}}, "warnings": ["Nothing tests how far the two crystals would react in time, or whether this interface could be grown. Other faces, endings or oxygen contents can give very different values."], "substrate": {"formula": "HfO2", "space_group": "Pca2_1", "lattice_lengths_A": [5.223, 5.015, 5.037], "face": "(210)", "cells_in_the_ending": 1, "outer_planes_before_relaxing": "HfO, HfO at 0.3 Å, O₃ at 0.7 Å, O₂ at 1.1 Å", "on_the_relaxed_bare_face": "each element's outermost atom lies at a depth of 0.0 Å for O and 0.7 Å for Hf", "hse06_gap_eV": 6.04, "r2scan_rvv10_gap_without_spin_orbit_coupling_eV": 4.95, "spin_orbit_coupling_included": true, "bare_ionisation_energy_eV": 7.77, "bare_electron_affinity_eV": 1.73}, "film": {"formula": "GaN", "space_group": "P6_3mc", "lattice_lengths_A": [3.182, 3.182, 5.183], "face": "(11-20)", "cells_in_the_ending": 1, "outer_planes_before_relaxing": "Ga₂N₂, Ga₂N₂ at 1.6 Å", "on_the_relaxed_bare_face": "each element's outermost atom lies at a depth of 0.0 Å for N and 0.2 Å for Ga", "note": "The lattice lengths are the unstrained crystal's, and the bare levels the strained film's.", "hse06_gap_eV": 3.2, "r2scan_rvv10_gap_without_spin_orbit_coupling_eV": 2.32, "spin_orbit_coupling_included": true, "bare_ionisation_energy_eV": 6.61, "bare_electron_affinity_eV": 3.41}, "fit": "2 cells of GaN(11-20) on 1 of HfO₂(210), with [0001] along [001], in 57.0 Å² and 192 atoms; the film is strained by +2.6% and −2.8% in the plane and +0.0% along its normal", "values": {"valence_offset_eV": 1.75, "conduction_offset_eV": -1.09, "work_of_separation_J_per_m2": 1.67, "shortest_distance_across_A": 1.9, "interface_dipole_eV": 0.59, "alignment": "straddling (type I), with the lower conduction edge in GaN and the higher valence edge in GaN"}, "standard_errors": {}, "definitions": {"valence_offset_eV": "The film's valence edge less the substrate's.", "conduction_offset_eV": "The film's conduction edge less the substrate's.", "work_of_separation_J_per_m2": "The energy to part the interface into two relaxed slabs, with the film still strained.", "shortest_distance_across_A": "The shortest distance between an atom of the substrate and one of the film.", "interface_dipole_eV": "How far joining raises the film's levels against the substrate's, from where a common vacuum level puts them."}, "search": ["the learned potential PET-MAD, with D3's dispersion, relaxed 32 placings, and has a work of separation of 1.65 J/m² for this one", "HfO₂ ends, before relaxing and in one cell of its face, in HfO, HfO at 0.3 Å, O₃ at 0.7 Å, O₂ at 1.1 Å", "GaN ends, before relaxing and in one cell of its face, in Ga₂N₂, Ga₂N₂ at 1.6 Å"], "other_endings": [], "bonding": "shortest distance across 1.90 Å (Ga–O, the film's atom first); contacts within 1.17 times their covalent radii and 0.7 Å of both atoms' shortest: Ga–O 5.3 per nm² at 1.90–2.02 Å, N–Hf 5.3 per nm² at 2.22–2.52 Å", "structure": {"cell_A": [[5.037, 0.0, 0.0], [0.0, 11.308, 0.0], [0.0, 0.0, 50.4]], "symbols": "O Hf Hf O O O O O O Hf Hf O O Hf Hf O O O O O O Hf Hf O O Hf Hf O O O O O O Hf Hf O O Hf Hf O O O O O O Hf Hf O O Hf Hf O O O O O O Hf Hf O O Hf Hf O O O O O O Hf Hf O O Hf Hf O O O O O O Hf Hf O O Hf Hf O O O O O O Hf Hf O Ga Ga N N Ga Ga N N Ga Ga N N Ga Ga N N Ga Ga N N Ga Ga N N Ga Ga N N Ga Ga N N Ga Ga N N Ga Ga N N Ga Ga N N Ga Ga N N Ga Ga N N Ga Ga N N Ga Ga N N Ga Ga N N Ga Ga N N Ga Ga N N Ga Ga N N Ga Ga N N Ga Ga N N Ga Ga N N Ga Ga N N Ga Ga N N", "substrate_atoms": 96, "positions_from_the_learned_potential_A": [[0.89, 6.33, 6.75], [2.06, 5.0, 7.57], [0.14, 10.59, 7.42], [1.14, 0.82, 6.75], [1.35, 8.99, 7.53], [3.92, 8.88, 7.69], [0.92, 3.38, 7.72], [3.43, 3.36, 7.79], [3.42, 0.03, 8.11], [2.26, 1.74, 8.14], [0.12, 7.4, 8.26], [3.45, 6.15, 8.46], [0.9, 10.84, 9.23], [2.62, 9.5, 9.12], [4.83, 3.63, 9.41], [0.98, 5.5, 9.27], [1.15, 2.04, 9.84], [3.68, 1.97, 10.04], [1.32, 8.01, 9.96], [3.85, 7.97, 10.15], [3.19, 4.41, 10.46], [2.59, 6.34, 10.49], [4.98, 0.49, 10.81], [3.27, 10.61, 10.76], [0.64, 3.85, 11.48], [2.44, 2.75, 11.54], [0.01, 8.21, 11.83], [0.72, 10.09, 11.84], [1.26, 6.49, 12.14], [3.78, 6.42, 12.28], [1.26, 1.2, 12.33], [3.78, 1.12, 12.47], [3.21, 8.82, 12.75], [2.52, 10.73, 12.78], [0.0, 4.92, 13.08], [3.21, 3.81, 13.09], [0.69, 8.25, 13.85], [2.52, 7.14, 13.85], [0.0, 1.33, 14.16], [0.69, 3.24, 14.18], [1.26, 10.94, 14.46], [3.78, 10.86, 14.6], [1.26, 5.64, 14.65], [3.78, 5.57, 14.79], [3.21, 1.96, 15.07], [2.52, 3.87, 15.09], [0.0, 9.37, 15.4], [3.21, 8.26, 15.4], [0.69, 1.39, 16.16], [2.52, 0.28, 16.17], [0.0, 5.78, 16.47], [0.69, 7.69, 16.5], [1.26, 4.08, 16.78], [3.78, 4.0, 16.92], [1.26, 10.09, 16.96], [3.78, 10.02, 17.1], [3.21, 6.41, 17.38], [2.52, 8.32, 17.41], [0.0, 2.51, 17.71], [3.21, 1.4, 17.72], [0.69, 5.84, 18.48], [2.52, 4.73, 18.49], [0.0, 10.23, 18.79], [0.69, 0.83, 18.81], [1.26, 8.53, 19.09], [3.78, 8.45, 19.23], [1.26, 3.23, 19.28], [3.77, 3.2, 19.44], [3.23, 10.86, 19.71], [2.53, 1.46, 19.7], [0.01, 6.99, 20.05], [3.23, 5.82, 20.08], [0.73, 10.29, 20.8], [2.54, 9.19, 20.8], [0.02, 3.34, 21.12], [0.69, 5.27, 21.16], [1.27, 1.69, 21.38], [3.77, 1.63, 21.48], [1.27, 7.67, 21.69], [3.83, 7.71, 21.7], [3.33, 4.08, 22.33], [2.49, 6.01, 21.96], [0.03, 0.11, 22.37], [3.33, 10.21, 22.35], [0.65, 3.39, 23.15], [2.48, 2.22, 23.12], [0.01, 7.82, 23.62], [0.82, 9.67, 23.55], [0.96, 5.97, 24.15], [3.58, 6.27, 23.6], [1.33, 0.72, 23.81], [3.82, 0.8, 23.87], [3.47, 8.66, 24.69], [2.63, 10.47, 24.26], [4.38, 4.59, 24.2], [3.08, 3.17, 24.84], [1.28, 8.89, 43.42], [3.8, 4.73, 43.42], [3.08, 8.69, 43.65], [0.56, 4.93, 43.65], [1.17, 5.89, 42.1], [3.69, 7.73, 42.11], [3.1, 5.88, 42.06], [0.58, 7.74, 42.06], [1.17, 8.71, 40.45], [3.69, 4.91, 40.45], [3.11, 8.7, 40.48], [0.59, 4.92, 40.48], [1.17, 5.87, 38.88], [3.68, 7.75, 38.88], [3.1, 5.88, 38.88], [0.58, 7.74, 38.88], [1.17, 8.7, 37.29], [3.68, 4.92, 37.29], [3.1, 8.71, 37.29], [0.58, 4.91, 37.29], [1.17, 5.87, 35.7], [3.68, 7.75, 35.7], [3.1, 5.88, 35.7], [0.58, 7.74, 35.7], [1.17, 8.7, 34.11], [3.68, 4.92, 34.11], [3.1, 8.71, 34.11], [0.58, 4.91, 34.11], [1.17, 5.87, 32.52], [3.68, 7.75, 32.52], [3.1, 5.88, 32.52], [0.58, 7.74, 32.52], [1.16, 8.69, 30.92], [3.69, 4.92, 30.93], [3.1, 8.7, 30.94], [0.59, 4.93, 30.91], [1.19, 5.89, 29.31], [3.7, 7.73, 29.36], [3.13, 5.87, 29.34], [0.59, 7.76, 29.32], [1.16, 8.71, 27.68], [3.74, 4.89, 27.75], [3.09, 8.68, 27.78], [0.66, 4.98, 27.66], [1.43, 6.06, 26.11], [3.8, 7.66, 26.3], [3.31, 5.8, 26.14], [0.66, 7.8, 26.07], [1.28, 3.24, 43.42], [3.8, 10.38, 43.42], [3.08, 3.03, 43.65], [0.56, 10.59, 43.65], [1.17, 0.24, 42.1], [3.69, 2.08, 42.11], [3.1, 0.23, 42.06], [0.58, 2.09, 42.06], [1.17, 3.05, 40.45], [3.69, 10.57, 40.45], [3.11, 3.04, 40.48], [0.59, 10.58, 40.48], [1.17, 0.22, 38.88], [3.68, 2.1, 38.88], [3.1, 0.23, 38.88], [0.58, 2.09, 38.88], [1.17, 3.05, 37.29], [3.68, 10.58, 37.29], [3.1, 3.06, 37.29], [0.58, 10.57, 37.29], [1.17, 0.22, 35.7], [3.68, 2.1, 35.7], [3.1, 0.23, 35.7], [0.58, 2.09, 35.7], [1.17, 3.05, 34.11], [3.68, 10.58, 34.11], [3.1, 3.06, 34.11], [0.58, 10.57, 34.11], [1.17, 0.22, 32.52], [3.68, 2.1, 32.52], [3.1, 0.23, 32.52], [0.58, 2.09, 32.52], [1.17, 3.06, 30.94], [3.67, 10.56, 30.95], [3.1, 3.06, 30.95], [0.57, 10.55, 30.96], [1.14, 0.24, 29.41], [3.67, 2.1, 29.36], [3.07, 0.22, 29.37], [0.57, 2.11, 29.38], [1.16, 3.12, 27.76], [3.62, 10.54, 27.79], [3.08, 3.05, 27.8], [0.5, 10.56, 27.81], [1.1, 0.51, 26.53], [3.63, 2.01, 26.24], [2.92, 0.15, 26.24], [0.45, 2.18, 26.27]], "relaxed_positions_A": [[0.89, 6.33, 6.75], [2.06, 5.0, 7.57], [0.14, 10.59, 7.42], [1.14, 0.82, 6.75], [1.35, 8.99, 7.53], [3.92, 8.88, 7.69], [0.92, 3.38, 7.72], [3.43, 3.36, 7.79], [3.42, 0.03, 8.11], [2.26, 1.74, 8.14], [0.12, 7.4, 8.26], [3.45, 6.15, 8.46], [0.9, 10.84, 9.23], [2.62, 9.5, 9.12], [4.83, 3.63, 9.41], [0.98, 5.5, 9.27], [1.15, 2.04, 9.84], [3.68, 1.97, 10.04], [1.32, 8.01, 9.96], [3.85, 7.97, 10.15], [3.19, 4.41, 10.46], [2.59, 6.34, 10.49], [4.98, 0.49, 10.81], [3.27, 10.61, 10.76], [0.64, 3.85, 11.48], [2.44, 2.75, 11.54], [0.01, 8.21, 11.83], [0.72, 10.09, 11.84], [1.26, 6.49, 12.14], [3.78, 6.42, 12.28], [1.26, 1.2, 12.33], [3.78, 1.12, 12.47], [3.21, 8.82, 12.75], [2.52, 10.73, 12.78], [0.0, 4.92, 13.08], [3.21, 3.81, 13.09], [0.69, 8.25, 13.85], [2.52, 7.14, 13.85], [0.0, 1.33, 14.16], [0.69, 3.24, 14.18], [1.26, 10.94, 14.46], [3.78, 10.86, 14.6], [1.26, 5.64, 14.65], [3.78, 5.57, 14.79], [3.21, 1.96, 15.07], [2.52, 3.87, 15.09], [0.0, 9.37, 15.4], [3.21, 8.26, 15.4], [0.69, 1.39, 16.16], [2.52, 0.28, 16.17], [0.0, 5.78, 16.47], [0.69, 7.69, 16.5], [1.26, 4.08, 16.78], [3.78, 4.0, 16.92], [1.26, 10.09, 16.96], [3.78, 10.02, 17.1], [3.21, 6.41, 17.38], [2.52, 8.32, 17.41], [0.0, 2.51, 17.71], [3.21, 1.4, 17.72], [0.69, 5.84, 18.48], [2.52, 4.73, 18.49], [0.0, 10.23, 18.79], [0.69, 0.83, 18.81], [1.26, 8.53, 19.09], [3.78, 8.45, 19.23], [1.26, 3.23, 19.28], [3.77, 3.2, 19.43], [3.22, 10.85, 19.69], [2.54, 1.46, 19.71], [0.01, 6.99, 20.07], [3.22, 5.82, 20.08], [0.72, 10.28, 20.8], [2.54, 9.19, 20.8], [0.02, 3.34, 21.12], [0.69, 5.27, 21.16], [1.27, 1.69, 21.38], [3.78, 1.62, 21.47], [1.27, 7.67, 21.7], [3.82, 7.7, 21.69], [3.33, 4.07, 22.32], [2.49, 6.01, 21.98], [0.03, 0.11, 22.37], [3.33, 10.21, 22.34], [0.65, 3.38, 23.14], [2.49, 2.21, 23.12], [0.03, 7.81, 23.66], [0.82, 9.67, 23.54], [0.99, 5.95, 24.13], [3.62, 6.26, 23.59], [1.33, 0.72, 23.81], [3.83, 0.79, 23.87], [3.46, 8.65, 24.68], [2.64, 10.47, 24.26], [4.39, 4.58, 24.21], [3.08, 3.16, 24.83], [1.28, 8.89, 43.41], [3.79, 4.73, 43.41], [3.08, 8.69, 43.64], [0.56, 4.93, 43.64], [1.16, 5.89, 42.09], [3.68, 7.73, 42.09], [3.09, 5.88, 42.05], [0.58, 7.74, 42.05], [1.17, 8.71, 40.44], [3.69, 4.91, 40.44], [3.1, 8.7, 40.47], [0.59, 4.92, 40.47], [1.16, 5.87, 38.87], [3.68, 7.75, 38.87], [3.1, 5.88, 38.87], [0.58, 7.74, 38.87], [1.16, 8.7, 37.28], [3.68, 4.92, 37.28], [3.1, 8.71, 37.28], [0.58, 4.91, 37.28], [1.16, 5.87, 35.69], [3.68, 7.75, 35.69], [3.1, 5.88, 35.69], [0.58, 7.74, 35.69], [1.16, 8.7, 34.1], [3.68, 4.92, 34.1], [3.1, 8.71, 34.1], [0.58, 4.91, 34.1], [1.16, 5.87, 32.51], [3.68, 7.75, 32.51], [3.1, 5.88, 32.51], [0.58, 7.74, 32.51], [1.16, 8.69, 30.91], [3.69, 4.92, 30.92], [3.09, 8.7, 30.93], [0.59, 4.93, 30.89], [1.19, 5.89, 29.29], [3.69, 7.73, 29.35], [3.13, 5.87, 29.33], [0.59, 7.76, 29.29], [1.15, 8.71, 27.66], [3.74, 4.89, 27.74], [3.08, 8.68, 27.76], [0.65, 4.99, 27.64], [1.44, 6.04, 26.1], [3.79, 7.65, 26.3], [3.31, 5.79, 26.13], [0.65, 7.79, 26.04], [1.28, 3.24, 43.41], [3.79, 10.38, 43.41], [3.08, 3.03, 43.64], [0.56, 10.59, 43.64], [1.16, 0.24, 42.09], [3.68, 2.08, 42.09], [3.09, 0.23, 42.05], [0.58, 2.09, 42.05], [1.17, 3.05, 40.44], [3.69, 10.57, 40.44], [3.1, 3.04, 40.47], [0.59, 10.58, 40.47], [1.16, 0.22, 38.87], [3.68, 2.09, 38.87], [3.1, 0.23, 38.87], [0.58, 2.09, 38.87], [1.16, 3.05, 37.28], [3.68, 10.58, 37.28], [3.1, 3.06, 37.28], [0.58, 10.57, 37.28], [1.16, 0.22, 35.69], [3.68, 2.09, 35.69], [3.1, 0.23, 35.69], [0.58, 2.09, 35.69], [1.16, 3.05, 34.1], [3.68, 10.58, 34.1], [3.1, 3.06, 34.1], [0.58, 10.57, 34.1], [1.16, 0.22, 32.51], [3.68, 2.09, 32.51], [3.1, 0.23, 32.51], [0.58, 2.09, 32.51], [1.16, 3.06, 30.93], [3.67, 10.57, 30.93], [3.09, 3.06, 30.94], [0.56, 10.55, 30.94], [1.13, 0.24, 29.38], [3.67, 2.09, 29.36], [3.06, 0.22, 29.36], [0.56, 2.1, 29.36], [1.15, 3.12, 27.75], [3.61, 10.54, 27.77], [3.07, 3.05, 27.8], [0.5, 10.57, 27.77], [1.08, 0.52, 26.48], [3.63, 2.01, 26.24], [2.91, 0.16, 26.23], [0.46, 2.21, 26.24]], "largest_force_eV_per_A": 0.06}, "run_times": ["structure search with the learned potential PET-MAD and D3 (192 atoms): 499 s on 16 vCPUs (AMD EPYC).", "r²SCAN+rVV10 potentials and edges of a bulk crystal in our DFT code, 2 runs (4 to 12 atoms): 6 to 10 s each on 16 vCPUs (Intel Xeon).", "HSE06 band edges of a bulk crystal in our DFT code, 2 runs (4 to 12 atoms): 9 to 11 s each on 16 vCPUs (AMD EPYC, Intel Xeon).", "r²SCAN+rVV10 relaxation of a slab in our DFT code, 3 runs (96 to 192 atoms): 126 to 625 s each on 16 vCPUs (AMD EPYC, Intel Xeon).", "r²SCAN+rVV10 single point of a slab in our DFT code, 3 runs (96 to 192 atoms): 47 to 234 s each on 16 vCPUs (AMD EPYC, Intel Xeon)."]}